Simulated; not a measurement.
{"material": "P2₁/c NdCuS₂(001) on I4₁/amd LuVO₄(100)", "family": "junctions of semiconductors and insulators", "design": {"substrate": "LuVO4", "film": "NdCuS2", "fit": 1}, "method": "One abrupt interface between two stoichiometric slabs in vacuum, at 0 K, with the film strained to the substrate. Indices are on the axes of each space group's standard setting. Each crystal was relaxed beforehand in r²SCAN+rVV10 in VASP. The learned potential PET-MAD ranked its faces and endings, and with D3 chose the arrangement, and but for magnetic metals and some other magnets set the film's thinning and inner displacements and each slab's far face, which DFT holds as they are. r²SCAN+rVV10 in our DFT code (PAW, 480 eV, dipole correction) relaxed up to 6 Å on each side of the interface, and the same atoms of each slab alone, for up to three pairs of endings. The values are those of the pair with the highest work of separation less the cost of its two cuts, which is the potential's less what the bare slabs gain in DFT. Band edges are those of the unstrained bulk crystals in HSE06, plus any spin–orbit shift from r²SCAN in VASP, lined up by the atoms' potentials in each slab's middle, and followed to the interface along any field there.", "check_against_measurements": {"summary": "The valence offsets were compared with published measurements on 103 pairs, whatever face was measured, and the conduction offsets on 40, many of them derived from measured gaps. They were 0.91 and 0.93 eV off (root mean square). Half of the valence offsets were within 0.38 eV, but 19 missed by over 1 eV, and the worst by 3.9 eV. Sorted afterwards, those with a face that is said to be made neutral by a partly filled plane, or with a warning of a field, did no better than predicting no change, and those with a gap of over 6 eV were about 1.2 eV off. The work and the dipole are unchecked. About a fifth of the library was added after this comparison: most of its magnets, ordered alloys and semimetals, every crystal of over 24 atoms, and those with Pr, Nd or a noble gas.", "properties": {"valence offset": {"bar": "missed, with a mean error in a change of 0.92 eV, against a bar of 0.35 and 1.76 for predicting no change", "least_change_taken_as_resolved": "0.95 eV"}, "conduction offset": {"bar": "missed, with a mean error in a change of 0.70 eV, against a bar of 0.35 and 1.42 for predicting no change", "least_change_taken_as_resolved": "0.95 eV"}}}, "known_limit": "Where our DFT code holds a lanthanide's 4f shell in the core, it uses pslibrary's PAW files with an added f projector. That projector was set by agreement with VASP, so a repeat in VASP isn't wholly independent.", "warnings": ["The 4f electrons of Nd and Lu are held in the core, as for a trivalent atom, by pslibrary's PAW files with an added f projector that was set by agreement with VASP.", "In real NdCuS₂, 4f levels can lie inside this gap, which may then be narrower, and neither code has them.", "Nothing tests how far the two crystals would react in time, or whether this interface could be grown. Other faces, endings or oxygen contents can give very different values."], "caution": "Some of these results are doubtful; see the notes after them.", "substrate": {"formula": "LuVO4", "space_group": "I4_1/amd", "lattice_lengths_A": [6.945, 6.945, 6.195], "face": "(100)", "cells_in_the_ending": 1, "outer_planes_before_relaxing": "O₂, Lu₂V₂O₄ at 1.3 Å, O₂ at 2.6 Å", "on_the_relaxed_bare_face": "each element's outermost atom lies at a depth of 0.0 Å for O, 1.2 Å for V and 1.3 Å for Lu", "hse06_gap_eV": 4.42, "r2scan_rvv10_gap_without_spin_orbit_coupling_eV": 3.26, "spin_orbit_coupling_included": true, "bare_ionisation_energy_eV": 8.71, "bare_electron_affinity_eV": 4.29}, "film": {"formula": "NdCuS2", "space_group": "P2_1/c", "lattice_lengths_A": [6.496, 7.172, 6.826], "face": "(001)", "cells_in_the_ending": 1, "outer_planes_before_relaxing": "S, Cu at 0.4 Å, NdS at 1.4 Å, NdS at 1.9 Å (the cut goes through a plane of S₂, and leaves it partly filled, with S)", "on_the_relaxed_bare_face": "each element's outermost atom lies at a depth of 0.0 Å for S, 1.3 Å for Cu and 1.4 Å for Nd", "note": "The lattice lengths are the unstrained crystal's, and the bare levels the strained film's.", "hse06_gap_eV": 2.07, "r2scan_rvv10_gap_without_spin_orbit_coupling_eV": 1.39, "spin_orbit_coupling_included": true, "bare_ionisation_energy_eV": 5.89, "bare_electron_affinity_eV": 3.82}, "fit": "1 cell of NdCuS₂(001) on 1 of LuVO₄(100), with [100] along [001], in 43.0 Å² and 128 atoms; the film is strained by −3.2% and −4.6% in the plane and +4.2% along its normal", "values": {"valence_offset_eV": 3.3, "conduction_offset_eV": 0.95, "work_of_separation_J_per_m2": 0.74, "shortest_distance_across_A": 2.03, "interface_dipole_eV": 0.48, "alignment": "staggered (type II), with the lower conduction edge in LuVO₄ and the higher valence edge in NdCuS₂"}, "standard_errors": {}, "definitions": {"valence_offset_eV": "The film's valence edge less the substrate's.", "conduction_offset_eV": "The film's conduction edge less the substrate's.", "work_of_separation_J_per_m2": "The energy to part the interface into two relaxed slabs, with the film still strained.", "shortest_distance_across_A": "The shortest distance between an atom of the substrate and one of the film.", "interface_dipole_eV": "How far joining raises the film's levels against the substrate's, from where a common vacuum level puts them."}, "search": ["the learned potential PET-MAD, with D3's dispersion, relaxed 32 placings, and has a work of separation of 0.79 J/m² for this one", "LuVO₄ ends, before relaxing and in one cell of its face, in O₂, Lu₂V₂O₄ at 1.3 Å, O₂ at 2.6 Å", "NdCuS₂ ends, before relaxing and in one cell of its face, in S, Cu at 0.4 Å, NdS at 1.4 Å, NdS at 1.9 Å (the cut goes through a plane of S₂, and leaves it partly filled, with S)", "the potential has no spin, and was given La in place of Nd"], "other_endings": [], "bonding": "shortest distance across 2.03 Å (Cu–O, the film's atom first); contacts within 1.17 times their covalent radii and 0.7 Å of both atoms' shortest: Cu–O 2.3 per nm² at 2.03 Å, Nd–O 2.3 per nm² at 2.61 Å, S–Lu 2.3 per nm² at 2.83 Å", "structure": {"cell_A": [[6.195, 0.0, 0.0], [0.0, 6.945, 0.0], [0.0, 0.0, 60.48]], "symbols": "O O Lu Lu V V O O O O O O O O Lu Lu V V O O O O O O O O Lu Lu V V O O O O O O O O Lu Lu V V O O O O O O O O Lu Lu V V O O O O O O O O Lu Lu V V O O O O O O S Cu Nd S S Nd Cu S S Cu Nd S S Nd Cu S S Cu Nd S S Nd Cu S S Cu Nd S S Nd Cu S S Cu Nd S S Nd Cu S S Cu Nd S S Nd Cu S S Cu Nd S S Nd Cu S", "substrate_atoms": 72, "positions_from_the_learned_potential_A": [[5.01, 3.47, 7.2], [5.84, 0.0, 7.2], [1.53, 6.94, 8.53], [3.13, 3.47, 8.53], [6.17, 3.47, 8.37], [4.67, 6.94, 8.37], [1.12, 2.18, 8.33], [3.53, 1.29, 8.33], [1.13, 4.76, 8.32], [3.53, 5.65, 8.33], [5.71, 6.94, 9.76], [5.14, 3.47, 9.76], [2.0, 6.94, 10.66], [2.66, 3.47, 10.65], [4.67, 3.47, 11.93], [6.18, 0.0, 11.94], [3.09, 6.94, 11.97], [1.56, 3.47, 11.96], [4.17, 5.64, 11.97], [0.47, 4.78, 11.97], [4.18, 1.3, 11.96], [0.48, 2.17, 11.96], [2.64, 3.47, 13.27], [2.0, 0.0, 13.27], [5.1, 3.47, 14.13], [5.74, 6.95, 14.13], [1.55, 0.0, 15.44], [3.1, 3.47, 15.44], [0.0, 3.47, 15.44], [4.65, 0.0, 15.44], [1.1, 2.16, 15.44], [3.55, 1.31, 15.44], [1.1, 4.78, 15.44], [3.55, 5.64, 15.44], [5.74, 0.0, 16.75], [5.1, 3.47, 16.75], [2.0, 0.0, 17.6], [2.64, 3.47, 17.6], [4.65, 3.47, 18.91], [0.0, 0.0, 18.91], [3.1, 0.0, 18.91], [1.55, 3.47, 18.91], [4.19, 5.64, 18.91], [0.45, 4.78, 18.91], [4.19, 1.31, 18.91], [0.45, 2.16, 18.91], [2.64, 3.47, 20.22], [2.0, 0.0, 20.22], [5.1, 3.47, 21.07], [5.74, 6.95, 21.07], [1.58, 6.94, 22.4], [3.09, 3.48, 22.38], [6.18, 3.47, 22.38], [4.66, 6.94, 22.37], [1.07, 2.16, 22.42], [3.57, 1.3, 22.43], [1.08, 4.77, 22.38], [3.56, 5.65, 22.35], [5.77, 6.88, 23.68], [5.08, 3.51, 23.69], [2.08, 6.83, 24.68], [2.67, 3.62, 24.58], [4.64, 3.47, 25.87], [6.15, 0.02, 25.76], [3.01, 6.94, 26.1], [1.55, 3.48, 25.86], [4.16, 5.67, 26.24], [0.41, 4.77, 25.91], [4.14, 1.27, 25.96], [0.52, 2.15, 25.56], [2.69, 3.39, 27.14], [1.72, 0.06, 27.27], [1.64, 6.19, 53.28], [0.09, 6.51, 51.64], [1.18, 3.84, 51.86], [4.68, 4.8, 51.48], [5.65, 1.65, 51.48], [3.25, 0.22, 51.27], [4.7, 2.95, 49.89], [2.47, 2.5, 49.75], [1.36, 5.69, 49.72], [5.32, 5.3, 49.28], [0.63, 0.99, 48.19], [4.2, 6.83, 47.96], [5.39, 3.37, 47.68], [2.76, 4.42, 47.56], [4.23, 1.77, 46.44], [2.04, 2.18, 46.05], [0.95, 6.04, 46.06], [4.95, 6.45, 45.68], [0.18, 3.76, 44.64], [3.78, 4.86, 44.47], [4.96, 1.38, 44.12], [2.36, 0.29, 43.95], [3.79, 2.98, 42.91], [1.59, 2.57, 42.53], [0.5, 5.65, 42.54], [4.5, 5.25, 42.16], [5.93, 0.99, 41.12], [3.33, 6.84, 40.94], [4.51, 3.37, 40.61], [1.91, 4.46, 40.42], [3.33, 1.77, 39.4], [1.14, 2.18, 39.01], [0.05, 6.04, 39.02], [4.05, 6.45, 38.64], [5.48, 3.76, 37.6], [2.88, 4.86, 37.43], [4.06, 1.38, 37.08], [1.47, 0.29, 36.91], [2.89, 2.98, 35.87], [0.7, 2.57, 35.48], [5.8, 5.65, 35.5], [3.61, 5.25, 35.12], [5.07, 0.95, 33.98], [2.44, 6.84, 33.88], [3.63, 3.36, 33.59], [1.01, 4.45, 33.32], [2.47, 1.79, 32.29], [0.27, 2.17, 31.85], [5.36, 6.06, 31.78], [3.15, 6.42, 31.63], [4.53, 3.72, 30.52], [1.98, 4.88, 30.41], [3.16, 1.36, 30.09], [0.68, 0.34, 29.61], [1.87, 3.08, 28.97], [5.9, 2.74, 28.33]], "relaxed_positions_A": [[5.01, 3.47, 7.2], [5.84, 0.0, 7.2], [1.53, 6.94, 8.53], [3.13, 3.47, 8.53], [6.17, 3.47, 8.37], [4.67, 6.94, 8.37], [1.12, 2.18, 8.33], [3.53, 1.29, 8.33], [1.13, 4.76, 8.32], [3.53, 5.65, 8.33], [5.71, 6.94, 9.76], [5.14, 3.47, 9.76], [2.0, 6.94, 10.66], [2.66, 3.47, 10.65], [4.67, 3.47, 11.93], [6.18, 0.0, 11.94], [3.09, 6.94, 11.97], [1.56, 3.47, 11.96], [4.17, 5.64, 11.97], [0.47, 4.78, 11.97], [4.18, 1.3, 11.96], [0.48, 2.17, 11.96], [2.64, 3.47, 13.27], [2.0, 0.0, 13.27], [5.1, 3.47, 14.13], [5.74, 6.95, 14.13], [1.55, 0.0, 15.44], [3.1, 3.47, 15.44], [0.0, 3.47, 15.44], [4.65, 0.0, 15.44], [1.1, 2.16, 15.44], [3.55, 1.31, 15.44], [1.1, 4.78, 15.44], [3.55, 5.64, 15.44], [5.74, 0.0, 16.75], [5.1, 3.47, 16.75], [2.0, 0.0, 17.6], [2.64, 3.47, 17.6], [4.65, 3.47, 18.91], [0.0, 0.0, 18.91], [3.1, 0.0, 18.91], [1.55, 3.47, 18.91], [4.19, 5.64, 18.91], [0.45, 4.78, 18.91], [4.19, 1.31, 18.91], [0.45, 2.16, 18.91], [2.64, 3.47, 20.22], [2.0, 0.0, 20.22], [5.1, 3.47, 21.07], [5.74, 6.95, 21.07], [1.57, 6.93, 22.41], [3.09, 3.47, 22.39], [6.19, 3.47, 22.38], [4.65, 6.94, 22.37], [1.09, 2.16, 22.4], [3.56, 1.3, 22.41], [1.09, 4.77, 22.36], [3.55, 5.64, 22.35], [5.78, 6.89, 23.66], [5.08, 3.5, 23.67], [2.07, 6.83, 24.63], [2.67, 3.6, 24.53], [4.63, 3.46, 25.86], [6.14, 0.01, 25.75], [3.0, 6.94, 26.06], [1.54, 3.47, 25.81], [4.17, 5.67, 26.2], [0.39, 4.77, 25.86], [4.14, 1.27, 25.91], [0.5, 2.14, 25.52], [2.68, 3.39, 27.08], [1.7, 0.07, 27.21], [1.64, 6.19, 53.1], [0.09, 6.51, 51.45], [1.17, 3.84, 51.67], [4.68, 4.8, 51.29], [5.64, 1.64, 51.3], [3.25, 0.22, 51.08], [4.69, 2.94, 49.7], [2.46, 2.49, 49.56], [1.36, 5.69, 49.54], [5.31, 5.3, 49.09], [0.63, 0.99, 48.0], [4.19, 6.83, 47.77], [5.39, 3.36, 47.5], [2.76, 4.42, 47.38], [4.23, 1.77, 46.25], [2.04, 2.18, 45.86], [0.94, 6.04, 45.88], [4.95, 6.44, 45.49], [0.17, 3.76, 44.46], [3.78, 4.85, 44.28], [4.95, 1.38, 43.94], [2.36, 0.29, 43.76], [3.78, 2.97, 42.72], [1.59, 2.57, 42.34], [0.5, 5.65, 42.36], [4.5, 5.25, 41.98], [5.93, 0.99, 40.94], [3.33, 6.84, 40.76], [4.51, 3.37, 40.42], [1.91, 4.46, 40.24], [3.33, 1.77, 39.21], [1.14, 2.18, 38.82], [0.05, 6.04, 38.84], [4.05, 6.44, 38.45], [5.47, 3.76, 37.42], [2.88, 4.85, 37.24], [4.06, 1.38, 36.89], [1.46, 0.29, 36.72], [2.89, 2.97, 35.68], [0.7, 2.57, 35.3], [5.8, 5.65, 35.32], [3.6, 5.25, 34.94], [5.07, 0.95, 33.88], [2.44, 6.85, 33.76], [3.64, 3.36, 33.42], [1.04, 4.47, 33.19], [2.49, 1.78, 32.18], [0.28, 2.17, 31.79], [5.4, 6.06, 31.68], [3.19, 6.45, 31.5], [4.53, 3.7, 30.52], [2.01, 4.92, 30.32], [3.18, 1.38, 29.96], [0.71, 0.4, 29.61], [1.87, 3.11, 28.91], [5.88, 2.72, 28.29]], "largest_force_eV_per_A": 0.043}, "notes_on_the_results": {"warnings": ["In the slab of NdCuS₂, the elements' potentials have shifted from the bulk's by amounts that differ by 0.43 eV, and their mean places its edges.", "NdCuS₂'s bare levels, and so the dipole, are those of its partly filled plane, and may be far from a real surface's. So may the line-up, where the crystals hardly bond."]}, "run_times": ["structure search with the learned potential PET-MAD and D3 (128 atoms): 239 s on 16 vCPUs (Intel Xeon).", "r²SCAN+rVV10 potentials and edges of a bulk crystal in our DFT code (12 atoms): 6 s on 16 vCPUs (AMD EPYC).", "HSE06 band edges of a bulk crystal in our DFT code, 2 runs (12 to 16 atoms): 49 to 53 s each on 16 vCPUs (AMD EPYC, Intel Xeon).", "r²SCAN+rVV10 potentials and edges of a bulk crystal in our DFT code (16 atoms): 11 s on 16 vCPUs (Intel Xeon).", "r²SCAN+rVV10 relaxation of a slab in our DFT code, 2 runs (72 to 128 atoms): 175 to 3,591 s each on 16 vCPUs (AMD EPYC, Intel Xeon).", "r²SCAN+rVV10 single point of a slab in our DFT code, 2 runs (72 to 128 atoms): 247 to 4,241 s each on 16 vCPUs (Intel Xeon).", "r²SCAN+rVV10 relaxation of a slab in our DFT code (56 atoms): 191 s on 16 vCPUs (Intel Xeon).", "r²SCAN+rVV10 single point of a slab in our DFT code (56 atoms): 52 s on 16 vCPUs (Intel Xeon)."]}